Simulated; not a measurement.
{"series": "The 180° wall on (100), with the tetragonal pattern kept and the polar layers in register, moving so that the threefold oxygens pass through the cations' plane, into the next tetrahedron along c, in crystals of the fluorite family on their own lattices", "what_changes": "the crystal", "about": "These values are gathered from the members' own records, and the series may have further members that aren't given here. A pair of members is compared in the methods that have both. The methods disagree on it if two put it in opposite orders, each by more than any stated margin, and it's otherwise too close to tell if one is within that margin. Signs are counted likewise. A percentage is null where the mean size is within the margin. Agreement between methods doesn't show that they're right.", "quantities": [{"quantity": "the wall's energy, in mJ/m²", "methods_and_checks": ["Plane-wave PAW DFT at 0 K in the DFT code. r²SCAN+rVV10, r²SCAN and PBEsol each have their own structures, and the LDA and HSE06 are single points on the first's, scaled to their own lattices. No directly measured wall energy was found to check these against."], "members": [{"member": "HfO₂", "r²SCAN+rVV10": 276.0, "r²SCAN": 247.9, "PBEsol": 239.3, "LDA": 265.6, "HSE06": 219.6}, {"member": "Hf₀.₅Zr₀.₅O₂ (ordered, in planes that alternate along c)", "note": "In r²SCAN+rVV10: The cell's two walls aren't alike, so the energy rests on their mean, while the step is one's.", "r²SCAN+rVV10": 251.6, "r²SCAN": 225.3, "PBEsol": 219.2, "LDA": 242.2, "HSE06": 198.6}, {"member": "ZrO₂", "r²SCAN+rVV10": 214.7, "r²SCAN": 189.7, "PBEsol": 188.4, "LDA": 209.3, "HSE06": 167.4}], "agreement": {"margin": 2.0, "all methods": {"on_each_member's_sign": {"agree": 3, "disagree": 0}, "on_each_pair's_order": {"agree": 3, "disagree": 0}}, "r²SCAN against r²SCAN+rVV10": {"on_each_member's_sign": {"agree": 3, "disagree": 0}, "on_each_pair's_order": {"agree": 3, "disagree": 0}, "mean_difference": -26.5, "mean_absolute_difference_as_percent_of_the_mean_size": 10.7, "mean_absolute_difference_in_changes_between_members_as_percent_of_their_mean_size": 5.1}, "PBEsol against r²SCAN+rVV10": {"on_each_member's_sign": {"agree": 3, "disagree": 0}, "on_each_pair's_order": {"agree": 3, "disagree": 0}, "mean_difference": -31.8, "mean_absolute_difference_as_percent_of_the_mean_size": 12.9, "mean_absolute_difference_in_changes_between_members_as_percent_of_their_mean_size": 17.0}, "LDA against r²SCAN+rVV10": {"on_each_member's_sign": {"agree": 3, "disagree": 0}, "on_each_pair's_order": {"agree": 3, "disagree": 0}, "mean_difference": -8.4, "mean_absolute_difference_as_percent_of_the_mean_size": 3.4, "mean_absolute_difference_in_changes_between_members_as_percent_of_their_mean_size": 8.2}, "HSE06 against r²SCAN+rVV10": {"on_each_member's_sign": {"agree": 3, "disagree": 0}, "on_each_pair's_order": {"agree": 3, "disagree": 0}, "mean_difference": -52.2, "mean_absolute_difference_as_percent_of_the_mean_size": 21.1, "mean_absolute_difference_in_changes_between_members_as_percent_of_their_mean_size": 14.8}}}, {"quantity": "the barrier to one step of the whole wall, in mJ/m²", "methods_and_checks": ["Plane-wave PAW DFT at 0 K in the DFT code. r²SCAN+rVV10, r²SCAN and PBEsol each have their own structures, and the LDA and HSE06 are single points on the first's, scaled to their own lattices. These barriers are for a periodic cell, and none has been checked against a measurement. In AlN eight defects' effects on one changed by 100% of their mean size, on average, in a cell of twice the area."], "members": [{"member": "HfO₂", "note": "Only the band's two ends follow the named route, as on the way its dipole runs back by up to 84% of the step's in at least one functional. So the barrier is that of carrying a row of oxygens by 2.5 Å, and isn't what limits the wall, which steps far more easily by its other route.", "r²SCAN+rVV10": 961.0, "r²SCAN": 999.5, "PBEsol": 902.6, "LDA": 923.5, "HSE06": 957.3}, {"member": "Hf₀.₅Zr₀.₅O₂ (ordered, in planes that alternate along c)", "note": "In r²SCAN+rVV10: The cell's two walls aren't alike, so the energy rests on their mean, while the step is one's. Only the band's two ends follow the named route, as on the way its dipole runs back by up to 75% of the step's in at least one functional. So the barrier is that of carrying a row of oxygens by 2.5 Å, and isn't what limits the wall, which steps far more easily by its other route.", "r²SCAN+rVV10": 931.1, "r²SCAN": 928.8, "PBEsol": 876.2, "LDA": 896.0, "HSE06": 915.2}, {"member": "ZrO₂", "note": "Only the band's two ends follow the named route, as on the way its dipole runs back by up to 75% of the step's in at least one functional. So the barrier is that of carrying a row of oxygens by 2.5 Å, and isn't what limits the wall, which steps far more easily by its other route.", "r²SCAN+rVV10": 845.0, "r²SCAN": 849.3, "PBEsol": 802.1, "LDA": 803.4, "HSE06": 859.5}], "agreement": {"margin": 2.0, "all methods": {"on_each_member's_sign": {"agree": 3, "disagree": 0}, "on_each_pair's_order": {"agree": 3, "disagree": 0}}, "r²SCAN against r²SCAN+rVV10": {"on_each_member's_sign": {"agree": 3, "disagree": 0}, "on_each_pair's_order": {"agree": 3, "disagree": 0}, "mean_difference": 13.5, "mean_absolute_difference_as_percent_of_the_mean_size": 1.6, "mean_absolute_difference_in_changes_between_members_as_percent_of_their_mean_size": 35.2}, "PBEsol against r²SCAN+rVV10": {"on_each_member's_sign": {"agree": 3, "disagree": 0}, "on_each_pair's_order": {"agree": 3, "disagree": 0}, "mean_difference": -52.1, "mean_absolute_difference_as_percent_of_the_mean_size": 5.7, "mean_absolute_difference_in_changes_between_members_as_percent_of_their_mean_size": 13.4}, "LDA against r²SCAN+rVV10": {"on_each_member's_sign": {"agree": 3, "disagree": 0}, "on_each_pair's_order": {"agree": 3, "disagree": 0}, "mean_difference": -38.1, "mean_absolute_difference_as_percent_of_the_mean_size": 4.2, "mean_absolute_difference_in_changes_between_members_as_percent_of_their_mean_size": 5.6}, "HSE06 against r²SCAN+rVV10": {"on_each_member's_sign": {"agree": 3, "disagree": 0}, "on_each_pair's_order": {"agree": 3, "disagree": 0}, "mean_difference": -1.7, "mean_absolute_difference_as_percent_of_the_mean_size": 1.2, "mean_absolute_difference_in_changes_between_members_as_percent_of_their_mean_size": 26.2}}}]}